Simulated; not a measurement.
{"series": "Competing phases: perovskite CaTiO₃ with 4 M for Ca and 4 Zr for Ti in 8 formula units, with its cations in a quasi-random order, stress-free", "what_changes": "M", "about": "These values are gathered from the members' own records, and the series may have further members that aren't given here. A pair of members is compared in the methods that have both. The methods disagree on it if two put it in opposite orders, each by more than any stated margin, and it's otherwise too close to tell if one is within that margin. Signs are counted likewise. A percentage is null where the mean size is within the margin. Agreement between methods doesn't show that they're right.", "quantities": [{"quantity": "its energy over the compounds into which it could split, in meV per formula unit", "methods_and_checks": ["DFT in VASP at 0 K, in small ordered cells, from structures that the learned potential PET-MAD proposed. Each functional has its own relaxations, but for HSE06, which is on the r²SCAN+rVV10 structures. For such cells it has no check against measurements. A doped cell is one arrangement in one shape of cell, either of which can decide the sign of a change."], "members": [{"member": "Ba", "note": "As the cell repeats, its added Ba and Zr atoms form an endless network of sites under 4 Å apart. ", "r²SCAN+rVV10": 290.8, "PBEsol": 241.6, "LDA": 268.5, "HSE06": 271.1}, {"member": "Sr", "note": "As the cell repeats, its added Sr and Zr atoms form an endless network of sites under 4 Å apart. ", "r²SCAN+rVV10": 127.7, "PBEsol": 114.1, "LDA": 130.7, "HSE06": 120.3}], "agreement": {"margin": 1.5, "all methods": {"on_each_member's_sign": {"agree": 2, "disagree": 0}, "on_each_pair's_order": {"agree": 1, "disagree": 0}}, "PBEsol against r²SCAN+rVV10": {"on_each_member's_sign": {"agree": 2, "disagree": 0}, "on_each_pair's_order": {"agree": 1, "disagree": 0}, "mean_difference": -31.4, "mean_absolute_difference_as_percent_of_the_mean_size": 15.0, "mean_absolute_difference_in_changes_between_members_as_percent_of_their_mean_size": 21.8}, "LDA against r²SCAN+rVV10": {"on_each_member's_sign": {"agree": 2, "disagree": 0}, "on_each_pair's_order": {"agree": 1, "disagree": 0}, "mean_difference": -9.65, "mean_absolute_difference_as_percent_of_the_mean_size": 6.0, "mean_absolute_difference_in_changes_between_members_as_percent_of_their_mean_size": 15.5}, "HSE06 against r²SCAN+rVV10": {"on_each_member's_sign": {"agree": 2, "disagree": 0}, "on_each_pair's_order": {"agree": 1, "disagree": 0}, "mean_difference": -13.5, "mean_absolute_difference_as_percent_of_the_mean_size": 6.5, "mean_absolute_difference_in_changes_between_members_as_percent_of_their_mean_size": 7.5}}}]}